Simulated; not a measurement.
{"property": "structure and energy of a dislocation's core", "host": "AlAs", "host_structure": "zinc-blende", "dislocation": "Lomer edge dislocation", "burgers_vector": "1/2⟨110⟩, 4.02 Å long", "line": "⟨110⟩", "glide_plane": "{001}", "form": "5/7 ring (rings as seen along the line)", "series": "The Lomer edge dislocation by host and by form, and the dislocations of AlAs.", "cell": "A periodic cell of 280 atoms, 8.0 Å long along the line, has two straight dislocations of opposite sign. Each lies 20 Å from the nearest other, and the cell was strained to cancel its mean stress, except along the line. The two cores are chemically unlike, and can carry opposite charges, which shifts each one's electrostatic potential.", "method": "Plane-wave PAW DFT, at 0 K, with no vibrations or spin–orbit coupling. Every run has a cutoff of 330 eV (the middle of its fade, and below the program's default for many elements), with the DFT code's larger frozen core for As, and Gaussian smearing of 0.01 eV. r²SCAN relaxed the structures, at its own lattice. The values in HSE06 and a dielectric-dependent r²SCAN hybrid (12.1% exact exchange, which is 1/ε∞ in r²SCAN) are single points on those. Each supercell's energy follows the DFT code's search for lower electronic states, magnetic ones included. Forces are under 0.005 eV/Å on a 1×1×2 k-mesh that is shifted by a quarter step. The final energies and bands are on Γ-centred meshes, of 1×1×6 in r²SCAN, and 1×1×4 in HSE06 and the dielectric-dependent r²SCAN hybrid.", "search": "Classical potentials, fitted to other crystals of this sort or to this one, relaxed 2848 starts from elasticity, some after heating. DFT relaxed 3 of their low or well-known forms. The learned potential PET-MAD then relaxed 320 random leaps from the lowest, and DFT relaxed 1 of its other forms. Only neutral, stoichiometric cells of this period were tried.", "definition": "Energies are for each Å of one dislocation, as the mean of the two. The excess is over the same atoms in the perfect crystal, and depends on this cell. The core's energy is that less the array's anisotropic elastic energy, such that a lone dipole of width d along x has 2 E_core + 2 K ln(d/b). So it depends on the choice of b as the core's radius. The excess volume is the cell's over the crystal's for the same atoms, at the crystal's length along the line. Forms are compared by the core's energy, with r²SCAN's elastic energies in every method.", "known_errors": "This kind of calculation missed its check against measurements. Only 4 of 11 HSE06 level depths were within a factor of 1.5 (median error 61%), and those of partials in CdTe, ZnSe and GaN, which charge each other in these cells, were 680–850% too deep. r²SCAN matched 9 of 11 imaged forms, no better than guessing, missing AlN's edge and GaN's mixed core. Two spacings in CdTe were 1% and 11% too wide. Energies and bond lengths are unchecked. For the lowest forms of 12 partials and Lomer dislocations, a cell with 1.8 times the atoms changed the core's energy by 0.005 eV/Å (2%) on average, and the array's HSE06 gap by 0.05 eV (5%). Split and metallic cores can change several times as much. In 19 random cases, twice as many leaps from another seed found a lower form twice, by up to 0.015 eV/Å (4%), and once missed the first search's, by 0.07 eV/Å (12%). In 58 tests of r²SCAN, PBEsol and RPBE on small cells, these settings gave forces within 0.5% of those at 600 eV with the default cores.", "doubts": ["Some of these results are doubtful; see the notes after them."], "excess_energy_eV_per_ang": {"r²SCAN": 1.139, "HSE06": 1.116, "dielectric-dependent r²SCAN hybrid": 1.168}, "in_r²SCAN": {"core_energy_eV_per_ang": 0.341, "elastic_energy_eV_per_ang": 0.798, "prefactor_K_eV_per_ang": 0.517, "excess_volume_ang3_per_ang": 2.5, "crystal": {"lattice_ang": {"a": 5.68}, "stiffness_GPa": {"C11": 116, "C12": 55, "C44": 58}}}, "forms": {"energy_over_r²SCAN's_lowest_form_eV_per_ang": {"5/7 ring (rings as seen along the line)": {"r²SCAN": 0.0, "HSE06": 0.0, "dielectric-dependent r²SCAN hybrid": 0.0}, "Al core: another bonding, which relaxed from the start '6/8 ring'; As core: another bonding, which relaxed from the start '6/8 ring', split or spread over 7 Å (rings as seen along the line)": {"r²SCAN": 0.399, "HSE06": 0.397, "dielectric-dependent r²SCAN hybrid": 0.414}}, "agreement": "No method puts another form more than 0.005 eV/Å below r²SCAN's lowest.", "caution": "Some of these results are doubtful; see the notes after them.", "notes_on_the_results": {"caution": ["The forms' two cores ended from 20 to 25 Å apart along x. The elastic term makes up for that only roughly: one 60° core of Si differed by 0.06 eV/Å (18%) between 17 and 21 Å."]}}, "Kohn_Sham_levels": {"about": "In eV above the perfect crystal's valence edge, as the potential at the atoms farthest from the cores places it, and at the mesh's k-points. Each lowest_empty_level includes any fall that r²SCAN finds on a mesh with 3×3 points across the line, which catches valleys away from Γ. They include the shifts from the array's strain. Where has_gap is false, bands overlap or are partly filled. bands has up to four filled and four empty ones that reach into the gap (in a magnetic cell each is one spin's), each as its lowest and highest level, its filling, and at its end nearest mid-gap its shares within 2.3 bonds of the As core and the Al core (where an even spread gives 0.11).", "r²SCAN": {"crystal's_gap": 1.81, "highest_filled_level": 0.64, "lowest_empty_level": 1.54, "has_gap": true}, "HSE06": {"crystal's_gap": 2.09, "highest_filled_level": 0.64, "lowest_empty_level": 1.84, "has_gap": true, "bands": [[0.12, 0.29, 1.0, 0.0, 0.41], [0.12, 0.38, 1.0, 0.01, 0.3], [0.35, 0.53, 1.0, 0.0, 0.77], [0.53, 0.64, 1.0, 0.0, 0.71], [1.85, 2.26, 0.0, 0.28, 0.02], [1.89, 2.26, 0.0, 0.51, 0.03], [1.93, 2.42, 0.0, 0.15, 0.03], [1.97, 2.42, 0.0, 0.34, 0.01]]}, "dielectric-dependent r²SCAN hybrid": {"crystal's_gap": 2.35, "highest_filled_level": 0.67, "lowest_empty_level": 2.08, "has_gap": true}}, "structure_in_r²SCAN": {"about": "z is along the line, and y normal to {001}. The atoms nearest to a core are given as element, x, y and z in Å from its middle, and Löwdin charge in e (less the cell's mean). Atoms count as bonded within 1.2 times the crystal's bond, and like ones that share no unlike neighbour within 1.22 times their covalent radii's sum and 1.4 bonds (1.5 if both lack a neighbour). A core is named after the element of most of its oddly bonded atoms.", "cell_ang": [[19.92, -20.17, -2.01], [19.92, 20.17, 2.01], [0.0, 0.0, 8.03]], "As core": {"period_ang": 4.02, "in_8.03_ang_of_line": {"rings_of_3_4_5_or_7_atoms": {"5": 4, "7": 4}, "atoms_without_their_four_usual_neighbours": {"As bonded to 3 Al and 1 As": 4}}, "shortest_and_longest_bonds_ang": {"Al–As": [2.36, 2.64], "As–As": [2.48, 2.48]}, "least_and_greatest_bond_angle_deg": [93, 127], "least_and_greatest_Voronoi_volume_percent_over_the_crystal's": [-10.4, 16.8], "atoms": ["As 1.24 1.07 4.02 -0.17", "As -1.24 1.07 4.02 -0.17", "As -1.24 1.07 0.00 -0.17", "As 1.24 1.07 0.00 -0.17", "Al -2.70 -0.89 0.00 0.35", "Al 2.70 -0.89 0.00 0.35", "Al -2.70 -0.89 4.02 0.35", "Al 2.70 -0.89 4.02 0.35", "Al -1.72 2.43 6.02 0.33", "Al -1.72 2.43 2.01 0.33", "Al 1.72 2.43 6.02 0.33", "Al 1.72 2.43 2.01 0.33", "As -2.27 -2.29 2.01 -0.35", "As -2.27 -2.30 6.03 -0.35", "As 2.27 -2.30 2.01 -0.35", "As 2.27 -2.30 6.02 -0.35", "Al 0.00 -3.64 2.01 0.37", "Al 0.00 -3.64 6.02 0.37", "As 0.00 4.04 6.02 -0.37", "As 0.00 4.04 2.01 -0.37"]}, "Al core": {"period_ang": 4.02, "in_8.03_ang_of_line": {"rings_of_3_4_5_or_7_atoms": {"5": 4, "7": 4}, "atoms_without_their_four_usual_neighbours": {"Al bonded to 1 Al and 3 As": 4}}, "shortest_and_longest_bonds_ang": {"Al–As": [2.36, 2.71], "Al–Al": [2.55, 2.55]}, "least_and_greatest_bond_angle_deg": [98, 132], "least_and_greatest_Voronoi_volume_percent_over_the_crystal's": [-10.2, 23.6], "atoms": ["Al -1.27 -1.69 8.03 0.15", "Al 1.27 -1.69 8.03 0.15", "Al -1.27 -1.69 4.02 0.15", "Al 1.27 -1.69 4.02 0.15", "As 0.00 2.64 2.01 -0.34", "As 0.00 2.64 6.02 -0.34", "Al -2.43 1.46 6.02 0.36", "Al 2.43 1.46 6.02 0.36", "Al -2.44 1.46 2.01 0.36", "Al 2.44 1.46 2.01 0.36", "As -2.91 0.10 4.02 -0.34", "As -2.91 0.10 8.03 -0.34", "As 2.91 0.10 8.03 -0.34", "As 2.91 0.10 4.02 -0.34", "As -1.86 -2.97 6.02 -0.35", "As -1.86 -2.97 2.01 -0.35", "As 1.86 -2.97 6.02 -0.35", "As 1.86 -2.97 2.01 -0.35", "Al 0.00 4.17 0.00 0.34", "Al 0.00 4.18 4.01 0.34", "Al 0.00 -4.46 6.02 0.35", "Al 0.00 -4.46 2.01 0.35"]}}, "notes_on_the_results": {"doubts": ["So whatever happens over about 5 Å from a core may owe more to the cell than to a lone dislocation."]}, "run_times": ["r²SCAN relaxations of a clean dipole's atoms and cell, in the DFT code, 3 runs (280 atoms): 351 to 657 s each on 16 vCPUs (AMD EPYC).", "r²SCAN band edges of a clean dipole, in the DFT code, 2 runs (280 atoms): 35 to 48 s each on 16 vCPUs (AMD EPYC).", "r²SCAN band edges of a clean dipole, in the DFT code (280 atoms): 21 s on one H200.", "r²SCAN single point of a clean dipole, with a search for lower electronic states, in the DFT code (280 atoms): 223 s on 16 vCPUs (AMD EPYC).", "HSE06 single point of a clean dipole, with a search for lower electronic states, in the DFT code (280 atoms): 26 s on one H200.", "dielectric-dependent r²SCAN hybrid single point of a clean dipole, with a search for lower electronic states, in the DFT code (280 atoms): 41 s on one H200.", "a search for other forms of the cores, with the learned potential PET-MAD, 2 runs (280 atoms): 320 to 1,009 s each on 16 vCPUs (AMD EPYC, Intel Xeon).", "r²SCAN single point of the perfect supercell, with a search for lower electronic states, in the DFT code (280 atoms): 145 s on 16 vCPUs (AMD EPYC).", "HSE06 single point of the perfect supercell, with a search for lower electronic states, in the DFT code (280 atoms): 20 s on one H200.", "dielectric-dependent r²SCAN hybrid single point of the perfect supercell, with a search for lower electronic states, in the DFT code (280 atoms): 27 s on one H100."]}